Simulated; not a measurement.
{"formula": "CmBr2", "space_group": "P6_3/mmc", "property": "effective masses", "method": {"name": "r²SCAN+rVV10 without spin–orbit coupling or phonons, as the bare bands' conductivity masses, averaged over each edge's carriers at 300 K", "program": "The DFT code and BoltzTraP2 26.3.1", "known_error": "We have no test on magnets or on f bands, whose masses depend strongly on the functional."}, "notes": ["A carrier's mass is the harmonic mean over directions.", "The distance to the next band is the least at one k-point, among the states within 0.1 eV of the edge.", "The moments are held in their order, which a real crystal may have lost at 300 K. Another order, even of nearly the same energy, can halve or double a heavy mass.", "Values are capped at 50 mₑ. A heavier mass is only rough, and the interpolation's noise can make it far too light.", "In reality an actinide's 5f bands are much changed by spin–orbit coupling and by correlation, which are left out, so the figures for any edge that is made of them are only a rough guide.", "The remaining notes are on the crystal's structure and ground state.", "Nearly all the compounds of Cm from which the hull is built are copies of like elements' compounds, so a missing competing phase is likelier than usual.", "r²SCAN+rVV10 can choose the wrong magnetic order, or give one to a crystal that really has none."], "caution": "Some of these results are doubtful; see the notes after them.", "structure": {"cell": {"a": 3.877, "c": 13.989}, "sites": [["Cm", "2b", 0, 0, 0.25], ["Br", "4f", "1/3", "2/3", 0.1119]], "relaxed_in": "r²SCAN+rVV10", "starting_structure": "a guess, made by putting other elements into another crystal's structure, with its cell estimated from like compounds, by learned potentials and a fit to DFT's volumes"}, "values": {"electron_mass_mₑ": 2.8, "electron_masses_by_direction_mₑ": {"in the ab plane": 1.9, "along c": "over 50"}, "electron_density_of_states_mass_mₑ": 2.6, "effective_density_of_conduction_states_at_300_K_per_cm3": 1e+20, "conduction_bottom_at": "A", "distance_to_the_next_conduction_band_of_its_spin_eV": 0.43, "hole_mass_mₑ": 0.67, "hole_masses_by_direction_mₑ": {"in the ab plane": 0.45, "along c": "over 50"}, "hole_density_of_states_mass_mₑ": 1.9, "effective_density_of_valence_states_at_300_K_per_cm3": 6.4e+19, "valence_top_at": "H", "distance_to_the_next_valence_band_of_its_spin_eV": "over 3"}, "ground_state": {"method": "r²SCAN+rVV10", "program": "dft", "energy_above_hull_meV_per_atom": 0, "magnetic_order": "antiferromagnetic", "kind_of_order_is_decided_in_this_method": false}, "notes_on_the_results": {"notes": ["Electrons, whose edge lies at A: 1.88 mₑ in the ab plane and 170 along c, with a harmonic mean of 2.80. Their density-of-states mass, with all bands and valleys, is 2.59 mₑ. At the edge's own wavevector, the next band of its spin lies 0.61 eV higher. Among the states within 0.1 eV of the edge, that vertical distance falls to about 0.43 eV.", "Holes, whose edge lies at H: 0.45 mₑ in the ab plane and 1400 along c, with a harmonic mean of 0.67. Their density-of-states mass, with all bands and valleys, is 1.86 mₑ. At the edge's own wavevector, the next band of its spin lies 3.82 eV lower. Among the states within 0.1 eV of the edge, that vertical distance falls to about 3.71 eV.", "HSE06 puts the conduction bottom at Γ, so the electrons' masses may differ from these.", "The gap of these bands, 0.48 eV, is well under HSE06's, 1.45, so their edges may be other states than the real ones, or have other shapes.", "The remaining notes are on the crystal's structure and ground state.", "The magnetic order is undecided, since the lowest states are too close to rank with confidence.", "The gap depends on the order: in r²SCAN+rVV10 and on the same k-points, another state, with a net moment of 8.0 μB per formula unit, has a gap that is 0.24 eV narrower.", "In r²SCAN+rVV10, a gap as narrow as this crystal's is often half the real one, or less."]}, "run_times": {"this_property": ["r²SCAN+rVV10 single point with band energies, 3 runs (6 atoms, 300 k-points, spin-polarised): from 41 s (bands at 1 k-point) to 84 s (bands at 32 k-points) on 4 vCPUs (Intel Xeon), summing to 3.3 min.", "r²SCAN+rVV10 single point with band energies, 4 runs (6 atoms, 300 k-points, spin-polarised): from 23 s (bands at 80 k-points) to 56 s (bands at 320 k-points) on 16 vCPUs (Intel Xeon), summing to 2.6 min.", "BoltzTraP2, band interpolation and Boltzmann transport (6 atoms, 10 bands, 153 irreducible k-points): 16 s on 4 vCPUs (AMD EPYC).", "Together these used 56 vCPU-minutes."]}}